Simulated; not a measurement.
{"title": "Ordered monolayers of R–SH (R = undec-10-enyl) on bare Rh(111)", "method": "Plane-wave PAW DFT in VASP 6.6.1, at 0 K with no vibrations. rev-vdW-DF2 relaxed the structures, and r²SCAN+rVV10, optB88-vdW and BEEF-vdW are single points on those. The three vdW-DFs use VASP's recommended PAW datasets at 500 eV, and r²SCAN+rVV10 harder ones at 600 eV. The single points have real-space projectors, a dipole correction and on a metal a finer mesh of k-points than the relaxations. Smearing is Gaussian, of 0.15 eV on a metal and otherwise 0.03, and energies are extrapolated to none. At each density, rigid molecules with extended chains were packed from random starts, the learned potential PET-MAD-S with D3 relaxed and varied the best of those, and DFT relaxed the lowest few. The free molecule is the lowest of up to four conformers, with its chain extended.", "known_errors": "This kind of calculation missed our marks against measured monolayers, each of which was compared at its measured density, or else at the one with the lowest energy per molecule. For 33 layers the change of work function was off by 0.5 to 0.6 eV (69 to 87%, by the functional), mostly too negative, which is about as poor as guessing one value. Only 8 of those were measured from a clean face, and there rev-vdW-DF2 was off by 0.4 eV (56%). The tilts of 22 were off by 23° (109%), mostly too large. The thicknesses of 13 were off by 18%, and the densities of 18 by 19%, both mostly too small. The energies are unchecked. A second, harder search of 55 random layers found a packing over 0.1 eV lower for 3 of them, by up to 0.3 eV (16%). It moved their changes of work function, which depend strongly on the packing, by about 0.14 eV (12%) on average, and by up to 1.6 eV. Finer k-points moved 16 layers' energies by at most 0.02 eV (0.3% on average). The layer is a perfect crystal with at most three molecules in its cell, on a flat face. So small a cell can space the heads unevenly, which overstates a layer's crowding. A real layer has disordered chains, domains and pinholes, and may rebuild the face, as thiolates do on Cu, Ag and Au by binding adatoms. The search started from the stated form of the head, with acidic protons free to move, so another form may be lower. No barrier to forming the layer, or to its falling apart, was calculated. The energies leave out the entropy that a gas loses on binding, and any solvent, so they don't by themselves say which density forms. ", "face": {"name": "bare Rh(111)", "made": "The slab was cut from the bulk crystal, with 4 atomic layers. The lowest 2 are held at the bulk's places. It keeps the lattice constants of r²SCAN+rVV10, and was relaxed again in each layer's own cell.", "caveat": "In r²SCAN+rVV10 this slab is slightly lower with weak magnetic moments, which are probably an artefact of the functional."}, "molecule": {"formula": "C₁₁H₂₂S", "smiles": "SCCCCCCCCCC=C", "R": "undec-10-enyl"}, "equation": "R–SH → RS* + ½ H₂", "notation": "* marks what is on the face, and a negative energy is downhill from the clean face and the gas. A tilt is from the face's normal, and the thickness runs from the clean face's highest atom to each molecule's highest, both other than H, and is averaged over the cell's molecules. The change of work function is that of the vacuum level over the face, against that under the slab.", "layers": [{"molecules_per_nm²": 5.36, "area_per_molecule_Å²": 18.6, "molecules_in_the_cell": 1, "k_points": "10×10", "energy_of_the_equation_per_molecule_eV": {"rev-vdW-DF2": -2.62, "r²SCAN+rVV10": -2.79, "optB88-vdW": -2.91, "BEEF-vdW": -2.15}, "energy_per_area_in_rev-vdW-DF2_eV_per_nm²": -14.1, "change_of_work_function_eV": {"rev-vdW-DF2": -1.61, "r²SCAN+rVV10": -1.54, "optB88-vdW": -1.56, "BEEF-vdW": -1.42}, "work_function_of_the_clean_slab_eV": {"rev-vdW-DF2": 5.46, "r²SCAN+rVV10": 5.25, "optB88-vdW": 5.47, "BEEF-vdW": 5.36}, "tilt_of_each_tail_degrees": [1], "thickness_Å": 15.6, "gauche_bonds_within_the_cell's_tails": 0, "each_molecule's_bonds_to_the_face_Å": ["S–Rh 2.29, S–Rh 2.29, S–Rh 2.78"], "packings_relaxed_with_the_potential": 51, "DFT's_other_packings_above_it_eV_per_molecule": [0.0, 0.01]}, {"molecules_per_nm²": 4.6, "area_per_molecule_Å²": 21.7, "molecules_in_the_cell": 2, "k_points": "5×9", "energy_of_the_equation_per_molecule_eV": {"rev-vdW-DF2": -2.78, "r²SCAN+rVV10": -2.99, "optB88-vdW": -3.07, "BEEF-vdW": -2.15}, "energy_per_area_in_rev-vdW-DF2_eV_per_nm²": -12.8, "change_of_work_function_eV": {"rev-vdW-DF2": -1.42, "r²SCAN+rVV10": -1.35, "optB88-vdW": -1.38, "BEEF-vdW": -1.22}, "work_function_of_the_clean_slab_eV": {"rev-vdW-DF2": 5.46, "r²SCAN+rVV10": 5.25, "optB88-vdW": 5.47, "BEEF-vdW": 5.36}, "tilt_of_each_tail_degrees": [37, 36], "thickness_Å": 13.1, "gauche_bonds_within_the_cell's_tails": 0, "each_molecule's_bonds_to_the_face_Å": ["S–Rh 2.29, S–Rh 2.29", "S–Rh 2.30, S–Rh 2.31, S–Rh 2.79"], "packings_relaxed_with_the_potential": 80, "DFT's_other_packings_above_it_eV_per_molecule": [0.0, 0.04]}, {"molecules_per_nm²": 4.02, "area_per_molecule_Å²": 24.9, "molecules_in_the_cell": 1, "k_points": "9×9", "energy_of_the_equation_per_molecule_eV": {"rev-vdW-DF2": -2.83, "r²SCAN+rVV10": -3.05, "optB88-vdW": -3.13, "BEEF-vdW": -2.19}, "energy_per_area_in_rev-vdW-DF2_eV_per_nm²": -11.4, "change_of_work_function_eV": {"rev-vdW-DF2": -1.33, "r²SCAN+rVV10": -1.26, "optB88-vdW": -1.29, "BEEF-vdW": -1.15}, "work_function_of_the_clean_slab_eV": {"rev-vdW-DF2": 5.47, "r²SCAN+rVV10": 5.24, "optB88-vdW": 5.46, "BEEF-vdW": 5.36}, "tilt_of_each_tail_degrees": [46], "thickness_Å": 11.5, "gauche_bonds_within_the_cell's_tails": 0, "each_molecule's_bonds_to_the_face_Å": ["S–Rh 2.29, S–Rh 2.29, S–Rh 2.94"], "packings_relaxed_with_the_potential": 71, "DFT's_other_packings_above_it_eV_per_molecule": [0.01, 0.11]}], "between_the_densities": {"molecules_per_nm²_with_the_lowest_energy_per_molecule": {"rev-vdW-DF2": 4.02, "r²SCAN+rVV10": 4.02, "optB88-vdW": 4.02, "BEEF-vdW": 4.02}, "one_density_is_within_0.05_eV_of_the_lowest_in_every_method": true, "energy_of_each_added_molecule_eV": {"from 4.02 to 4.60 per nm²": {"rev-vdW-DF2": -2.4, "r²SCAN+rVV10": -2.6, "optB88-vdW": -2.7, "BEEF-vdW": -1.9}, "from 4.60 to 5.36 per nm²": {"rev-vdW-DF2": -1.7, "r²SCAN+rVV10": -1.6, "optB88-vdW": -1.9, "BEEF-vdW": -2.2}}, "note": "An added molecule's energy is a small difference between two layers, which magnifies their errors several times."}, "structure_of_one_layer": {"molecules_per_nm²": 4.6, "cell_Å": [[-6.696, -6.959, 0.0], [4.018, -2.32, 0.0], [0.0, 0.0, 42.0]], "atoms_Å": ["Rh 2.68 -3.09 1.00 held", "Rh 0.00 -1.55 3.19 held", "Rh 1.34 -2.32 5.35", "Rh 2.67 -3.10 7.61", "Rh 0.00 -3.09 1.00 held", "Rh 1.34 -3.87 3.19 held", "Rh -1.34 -2.32 5.39", "Rh -0.04 -3.07 7.51", "Rh -2.68 -7.73 1.00 held", "Rh -5.36 -6.19 3.19 held", "Rh -4.01 -6.96 5.35", "Rh -2.65 -7.72 7.50", "Rh 1.34 -0.77 1.00 held", "Rh 2.68 -1.55 3.19 held", "Rh 0.00 -0.02 5.38", "Rh 1.36 -0.75 7.61", "Rh -1.34 -5.41 1.00 held", "Rh 0.00 -6.19 3.19 held", "Rh -2.67 -4.64 5.37", "Rh -1.34 -5.42 7.59", "Rh -4.02 -5.41 1.00 held", "Rh -2.68 -6.19 3.19 held", "Rh -1.34 -6.97 5.34", "Rh -4.01 -5.44 7.52", "Rh -2.68 -3.09 1.00 held", "Rh -1.34 -3.87 3.19 held", "Rh 0.00 -4.64 5.36", "Rh -2.68 -3.07 7.63", "S -8.70 -6.56 9.47", "C -7.25 -5.96 10.45", "C -7.61 -4.82 11.40", "C -6.51 -4.61 12.44", "C -6.80 -3.46 13.40", "C -5.74 -3.30 14.49", "C -6.02 -2.15 15.45", "C -4.98 -2.02 16.57", "C -5.28 -0.89 17.56", "C -4.29 -0.82 18.73", "C -4.71 0.17 19.78", "C -3.94 1.16 20.24", "H -6.92 -6.86 11.00", "H -6.41 -5.67 9.78", "H -7.78 -3.90 10.81", "H -8.56 -5.05 11.91", "H -6.37 -5.54 13.02", "H -5.54 -4.43 11.92", "H -6.88 -2.51 12.83", "H -7.79 -3.61 13.87", "H -4.74 -3.16 14.03", "H -5.67 -4.24 15.07", "H -6.07 -1.20 14.89", "H -7.02 -2.28 15.90", "H -4.93 -2.97 17.13", "H -3.98 -1.87 16.13", "H -6.31 -1.02 17.96", "H -5.29 0.08 17.03", "H -4.24 -1.83 19.19", "H -3.28 -0.59 18.37", "H -5.72 0.04 20.17", "H -2.92 1.30 19.89", "H -4.31 1.85 21.01", "S -0.04 -5.75 9.46", "C -0.35 -4.30 10.58", "C 0.69 -4.20 11.68", "C 0.39 -3.02 12.61", "C 1.45 -2.82 13.69", "C 1.13 -1.66 14.63", "C 2.17 -1.46 15.73", "C 1.86 -0.28 16.66", "C 2.90 -0.08 17.76", "C 2.62 1.17 18.61", "C 3.61 1.37 19.72", "C 3.29 1.55 21.00", "H -0.38 -3.38 9.96", "H -1.36 -4.47 10.97", "H 0.72 -5.14 12.26", "H 1.69 -4.07 11.23", "H 0.31 -2.10 12.00", "H -0.60 -3.16 13.08", "H 1.55 -3.75 14.28", "H 2.44 -2.65 13.22", "H 0.14 -1.82 15.09", "H 1.04 -0.72 14.04", "H 2.25 -2.39 16.33", "H 3.17 -1.31 15.27", "H 1.79 0.64 16.05", "H 0.87 -0.42 17.12", "H 3.91 0.01 17.30", "H 2.94 -0.97 18.40", "H 2.65 2.05 17.93", "H 1.60 1.13 19.02", "H 4.67 1.35 19.43", "H 2.25 1.56 21.33", "H 4.06 1.69 21.77"]}, "run_times": ["rev-vdW-DF2 relaxation of a molecule in VASP, with the learned potential PET-MAD-S choosing the steps, 4 runs (34 atoms): 273 to 756 s each on 32 vCPUs (AMD EPYC).", "single points of a molecule in VASP, in rev-vdW-DF2, optB88-vdW, BEEF-vdW (34 atoms): 406 s on 32 vCPUs (AMD EPYC).", "single points of a molecule in VASP, in r²SCAN+rVV10 (34 atoms): 473 s on 32 vCPUs (Intel Xeon).", "rev-vdW-DF2 relaxation of a molecule in VASP, with the learned potential PET-MAD-S choosing the steps (2 atoms): 160 s on 8 vCPUs (AMD EPYC).", "single points of a molecule in VASP, in rev-vdW-DF2, optB88-vdW, BEEF-vdW (2 atoms): 206 s on 8 vCPUs (AMD EPYC).", "single points of a molecule in VASP, in r²SCAN+rVV10 (2 atoms): 183 s on 8 vCPUs (AMD EPYC).", "search over packings with the learned potential PET-MAD-S and D3, 2 runs (45 to 49 atoms): 213 to 229 s each on 16 vCPUs (AMD EPYC).", "rev-vdW-DF2 relaxation in VASP, with the learned potential PET-MAD-S choosing the steps, 13 runs (12 to 49 atoms): 820 to 4,140 s each on 16 vCPUs (AMD EPYC, Intel Xeon).", "single points in VASP, in rev-vdW-DF2, optB88-vdW, BEEF-vdW, 7 runs (12 to 49 atoms): 2,580 to 6,991 s each on 16 vCPUs (AMD EPYC, Intel Xeon).", "single points in VASP, in r²SCAN+rVV10, 6 runs (12 to 94 atoms): 3,067 to 14,069 s each on 32 vCPUs (AMD EPYC).", "single points in VASP, in rev-vdW-DF2, with spin, 2 runs (45 to 49 atoms): 1,496 to 1,589 s each on 16 vCPUs (AMD EPYC, Intel Xeon).", "search over packings with the learned potential PET-MAD-S and D3 (94 atoms): 413 s on 32 vCPUs (Intel Xeon).", "rev-vdW-DF2 relaxation in VASP, with the learned potential PET-MAD-S choosing the steps, 3 runs (94 atoms): 4,498 to 5,188 s each on 32 vCPUs (AMD EPYC, Intel Xeon).", "single points in VASP, in rev-vdW-DF2, optB88-vdW, BEEF-vdW (94 atoms): 5,755 s on 32 vCPUs (AMD EPYC).", "single points in VASP, in rev-vdW-DF2, with spin (94 atoms): 2,934 s on 32 vCPUs (AMD EPYC)."]}